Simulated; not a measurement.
{"series": "Selective deposition: RuO₄ [ruthenium tetroxide] on a layer of SiMe₂(nOct)(NMe₂) [(dimethylamino)dimethyl(octyl)silane] on each surface", "what_changes": "the surface", "about": "These values are gathered from the members' own records, and the series may have further members that aren't given here. A pair of members is compared in the methods that have both. The methods disagree on it if two put it in opposite orders, each by more than any stated margin, and it's otherwise too close to tell if one is within that margin. Signs are counted likewise. A percentage is null where the mean size is within the margin. Agreement between methods doesn't show that they're right.", "quantities": [{"quantity": "the whole precursor's adsorption energy on the full layer, in eV", "methods_and_checks": ["Plane-wave PAW DFT on slabs in the DFT code. Learned potentials proposed the structures, r²SCAN+rVV10 converged them, and any other method is a single point on those. Energies have no zero-point terms. Each member has the fastest of its searched reactions, by transition-state theory at 250 °C and 10 Pa, so the sort can change along the series. A product can fall back until its by-product leaves, or until a further step uses it up, which is assumed to take a second. An H atom that splits off an arriving molecule on a metal is assumed not to return. The layer is one packing in a small periodic cell, on an ideal slab, and a missing molecule repeats in every cell. A real layer has a range of gaps, and boundaries and dirt, and can spread aside to make room. A co-reactant can also change it, as by hydrolysing a silane's remaining ligands. So these numbers don't say whether a real film grows. No barrier in a layer has been checked against a measurement. Forty cases on layers were searched again, from another seed and with twice the effort. In r²SCAN+rVV10, 76 bound states moved by 0.06 eV on average (5% of the binding), and three were lower by 0.2 to 0.9 eV. 126 reactions' tops moved by 0.15 eV (13% of their mean distance from the gas's level): 12 were lower by 0.2 to 1.3 eV, and 14 higher by 0.2 to 1.0. So the fastest rate at 250 °C moved over a hundredfold on 17 of 75 faces. Both searches share their potentials and their rules for sites, and can miss the same path. These are calculated steps on ideal slabs, and no forecast of whether or where a film grows, even where the methods agree. A rule that we built on such steps called 22 of 50 published cases of selective deposition rightly (44%), where always saying “no selectivity” gets 25."], "members": [{"member": "amorphous SiO₂ with 4.1 OH per nm²", "r²SCAN+rVV10": -0.66, "rev-vdW-DF2": -0.48, "optB88-vdW": -0.68, "HSE06-D3(BJ)": -0.63}, {"member": "bare Cu(111)", "r²SCAN+rVV10": -4.01, "rev-vdW-DF2": -2.89, "optB88-vdW": -3.08}, {"member": "bare Ru(0001)", "note": "It's held by a transfer of charge, with no bond, and so this depends on its coverage.", "r²SCAN+rVV10": -1.19, "rev-vdW-DF2": -0.91, "optB88-vdW": -1.36}, {"member": "bare TiN(100)", "note": "No sound bound state of the whole precursor was found, but a pose reacted as DFT relaxed it."}, {"member": "methylated amorphous SiO₂ (a model of SiOCH), with 2.8 Si–CH₃ and 1.4 OH per nm²", "r²SCAN+rVV10": -0.44, "rev-vdW-DF2": -0.34, "optB88-vdW": -0.51, "HSE06-D3(BJ)": -0.46}], "agreement": {"margin": 0.1, "all methods": {"on_each_member's_sign": {"agree": 4, "disagree": 0}, "on_each_pair's_order": {"agree": 6, "disagree": 0}}, "rev-vdW-DF2 against r²SCAN+rVV10": {"on_each_member's_sign": {"agree": 4, "disagree": 0}, "on_each_pair's_order": {"agree": 6, "disagree": 0}, "mean_difference": 0.42, "mean_absolute_difference_as_percent_of_the_mean_size": 26.7, "mean_absolute_difference_in_changes_between_members_as_percent_of_their_mean_size": 28.1}, "optB88-vdW against r²SCAN+rVV10": {"on_each_member's_sign": {"agree": 4, "disagree": 0}, "on_each_pair's_order": {"agree": 6, "disagree": 0}, "mean_difference": 0.167, "mean_absolute_difference_as_percent_of_the_mean_size": 18.9, "mean_absolute_difference_in_changes_between_members_as_percent_of_their_mean_size": 29.8}, "HSE06-D3(BJ) against r²SCAN+rVV10": {"on_each_member's_sign": {"agree": 2, "disagree": 0}, "on_each_pair's_order": {"agree": 1, "disagree": 0}, "mean_difference": 0.005, "mean_absolute_difference_as_percent_of_the_mean_size": 4.5, "mean_absolute_difference_in_changes_between_members_as_percent_of_their_mean_size": 22.7}}}, {"quantity": "the energy of the fastest reaction's top on the full layer, from the reactants, in eV", "methods_and_checks": ["Plane-wave PAW DFT on slabs in the DFT code. Learned potentials proposed the structures, r²SCAN+rVV10 converged them, and any other method is a single point on those. Energies have no zero-point terms. Each member has the fastest of its searched reactions, by transition-state theory at 250 °C and 10 Pa, so the sort can change along the series. A product can fall back until its by-product leaves, or until a further step uses it up, which is assumed to take a second. An H atom that splits off an arriving molecule on a metal is assumed not to return. The layer is one packing in a small periodic cell, on an ideal slab, and a missing molecule repeats in every cell. A real layer has a range of gaps, and boundaries and dirt, and can spread aside to make room. A co-reactant can also change it, as by hydrolysing a silane's remaining ligands. So these numbers don't say whether a real film grows. No barrier in a layer has been checked against a measurement. Forty cases on layers were searched again, from another seed and with twice the effort. In r²SCAN+rVV10, 76 bound states moved by 0.06 eV on average (5% of the binding), and three were lower by 0.2 to 0.9 eV. 126 reactions' tops moved by 0.15 eV (13% of their mean distance from the gas's level): 12 were lower by 0.2 to 1.3 eV, and 14 higher by 0.2 to 1.0. So the fastest rate at 250 °C moved over a hundredfold on 17 of 75 faces. Both searches share their potentials and their rules for sites, and can miss the same path. These are calculated steps on ideal slabs, and no forecast of whether or where a film grows, even where the methods agree. A rule that we built on such steps called 22 of 50 published cases of selective deposition rightly (44%), where always saying “no selectivity” gets 25."], "members": [{"member": "amorphous SiO₂ with 4.1 OH per nm²", "note": "[C₁₀H₂₂Si]H* + RuO₄ → [C₁₀H₂₂Si]ORuO₂(OH)*, where the inhibitor's group is in square brackets.", "r²SCAN+rVV10": 0.45, "rev-vdW-DF2": 0.54, "optB88-vdW": 0.41, "HSE06-D3(BJ)": 0.45}, {"member": "bare Cu(111)", "note": "RuO₄ → RuO₃* + O*.", "r²SCAN+rVV10": -3.13, "rev-vdW-DF2": -2.03, "optB88-vdW": -2.25}, {"member": "bare Ru(0001)", "note": "RuO₄ → RuO₃* + O*.", "r²SCAN+rVV10": -5.38, "rev-vdW-DF2": -4.64, "optB88-vdW": -4.84}, {"member": "bare TiN(100)", "note": "RuO₄ → RuO₃* + O*. Its top is a constrained structure, and no saddle. Somewhere on its path other bonds changed too, or an inhibitor was pushed up.", "r²SCAN+rVV10": -8.9, "rev-vdW-DF2": -7.32, "optB88-vdW": -7.74}, {"member": "methylated amorphous SiO₂ (a model of SiOCH), with 2.8 Si–CH₃ and 1.4 OH per nm²", "note": "[C₁₀H₂₂Si]H* + RuO₄ → [C₁₀H₂₂Si]ORuO₂(OH)*, where the inhibitor's group is in square brackets.", "r²SCAN+rVV10": 0.54, "rev-vdW-DF2": 0.61, "optB88-vdW": 0.43, "HSE06-D3(BJ)": 0.45}], "agreement": {"margin": 0.1, "all methods": {"on_each_member's_sign": {"agree": 5, "disagree": 0}, "on_each_pair's_order": {"agree": 9, "disagree": 0, "too_close_to_tell": 1}}, "rev-vdW-DF2 against r²SCAN+rVV10": {"on_each_member's_sign": {"agree": 5, "disagree": 0}, "on_each_pair's_order": {"agree": 9, "disagree": 0, "too_close_to_tell": 1}, "mean_difference": 0.716, "mean_absolute_difference_as_percent_of_the_mean_size": 19.5, "mean_absolute_difference_in_changes_between_members_as_percent_of_their_mean_size": 16.3}, "optB88-vdW against r²SCAN+rVV10": {"on_each_member's_sign": {"agree": 5, "disagree": 0}, "on_each_pair's_order": {"agree": 9, "disagree": 0, "too_close_to_tell": 1}, "mean_difference": 0.486, "mean_absolute_difference_as_percent_of_the_mean_size": 14.8, "mean_absolute_difference_in_changes_between_members_as_percent_of_their_mean_size": 14.0}, "HSE06-D3(BJ) against r²SCAN+rVV10": {"on_each_member's_sign": {"agree": 2, "disagree": 0}, "on_each_pair's_order": {"agree": 0, "disagree": 0, "too_close_to_tell": 1}, "mean_difference": -0.045, "mean_absolute_difference_as_percent_of_the_mean_size": 9.1, "mean_absolute_difference_in_changes_between_members_as_percent_of_their_mean_size": null}}}, {"quantity": "the whole precursor's adsorption energy on the layer with one molecule missing, in eV", "methods_and_checks": ["Plane-wave PAW DFT on slabs in the DFT code. Learned potentials proposed the structures, r²SCAN+rVV10 converged them, and any other method is a single point on those. Energies have no zero-point terms. Each member has the fastest of its searched reactions, by transition-state theory at 250 °C and 10 Pa, so the sort can change along the series. A product can fall back until its by-product leaves, or until a further step uses it up, which is assumed to take a second. An H atom that splits off an arriving molecule on a metal is assumed not to return. The layer is one packing in a small periodic cell, on an ideal slab, and a missing molecule repeats in every cell. A real layer has a range of gaps, and boundaries and dirt, and can spread aside to make room. A co-reactant can also change it, as by hydrolysing a silane's remaining ligands. So these numbers don't say whether a real film grows. No barrier in a layer has been checked against a measurement. Forty cases on layers were searched again, from another seed and with twice the effort. In r²SCAN+rVV10, 76 bound states moved by 0.06 eV on average (5% of the binding), and three were lower by 0.2 to 0.9 eV. 126 reactions' tops moved by 0.15 eV (13% of their mean distance from the gas's level): 12 were lower by 0.2 to 1.3 eV, and 14 higher by 0.2 to 1.0. So the fastest rate at 250 °C moved over a hundredfold on 17 of 75 faces. Both searches share their potentials and their rules for sites, and can miss the same path. These are calculated steps on ideal slabs, and no forecast of whether or where a film grows, even where the methods agree. A rule that we built on such steps called 22 of 50 published cases of selective deposition rightly (44%), where always saying “no selectivity” gets 25."], "members": [{"member": "amorphous SiO₂ with 4.1 OH per nm²", "note": "The full layer's own pose binds less well without the missing molecule.", "r²SCAN+rVV10": -0.45, "rev-vdW-DF2": -0.38, "optB88-vdW": -0.57, "HSE06-D3(BJ)": -0.49}, {"member": "bare Cu(111)", "r²SCAN+rVV10": -3.92, "rev-vdW-DF2": -2.89, "optB88-vdW": -3.06}, {"member": "bare Ru(0001)", "r²SCAN+rVV10": -4.35, "rev-vdW-DF2": -3.64, "optB88-vdW": -3.7}, {"member": "bare TiN(100)", "note": "No sound bound state of the whole precursor was found, but a pose reacted as DFT relaxed it."}], "agreement": {"margin": 0.1, "all methods": {"on_each_member's_sign": {"agree": 3, "disagree": 0}, "on_each_pair's_order": {"agree": 3, "disagree": 0}}, "rev-vdW-DF2 against r²SCAN+rVV10": {"on_each_member's_sign": {"agree": 3, "disagree": 0}, "on_each_pair's_order": {"agree": 3, "disagree": 0}, "mean_difference": 0.603, "mean_absolute_difference_as_percent_of_the_mean_size": 20.8, "mean_absolute_difference_in_changes_between_members_as_percent_of_their_mean_size": 24.6}, "optB88-vdW against r²SCAN+rVV10": {"on_each_member's_sign": {"agree": 3, "disagree": 0}, "on_each_pair's_order": {"agree": 3, "disagree": 0}, "mean_difference": 0.463, "mean_absolute_difference_as_percent_of_the_mean_size": 18.7, "mean_absolute_difference_in_changes_between_members_as_percent_of_their_mean_size": 25.1}}}, {"quantity": "the energy of the fastest reaction's top on the layer with one molecule missing, from the reactants, in eV", "methods_and_checks": ["Plane-wave PAW DFT on slabs in the DFT code. Learned potentials proposed the structures, r²SCAN+rVV10 converged them, and any other method is a single point on those. Energies have no zero-point terms. Each member has the fastest of its searched reactions, by transition-state theory at 250 °C and 10 Pa, so the sort can change along the series. A product can fall back until its by-product leaves, or until a further step uses it up, which is assumed to take a second. An H atom that splits off an arriving molecule on a metal is assumed not to return. The layer is one packing in a small periodic cell, on an ideal slab, and a missing molecule repeats in every cell. A real layer has a range of gaps, and boundaries and dirt, and can spread aside to make room. A co-reactant can also change it, as by hydrolysing a silane's remaining ligands. So these numbers don't say whether a real film grows. No barrier in a layer has been checked against a measurement. Forty cases on layers were searched again, from another seed and with twice the effort. In r²SCAN+rVV10, 76 bound states moved by 0.06 eV on average (5% of the binding), and three were lower by 0.2 to 0.9 eV. 126 reactions' tops moved by 0.15 eV (13% of their mean distance from the gas's level): 12 were lower by 0.2 to 1.3 eV, and 14 higher by 0.2 to 1.0. So the fastest rate at 250 °C moved over a hundredfold on 17 of 75 faces. Both searches share their potentials and their rules for sites, and can miss the same path. These are calculated steps on ideal slabs, and no forecast of whether or where a film grows, even where the methods agree. A rule that we built on such steps called 22 of 50 published cases of selective deposition rightly (44%), where always saying “no selectivity” gets 25."], "members": [{"member": "amorphous SiO₂ with 4.1 OH per nm²", "note": "[C₁₀H₂₂Si]H* + RuO₄ → [C₁₀H₂₂Si]ORuO₂(OH)*, where the inhibitor's group is in square brackets.", "r²SCAN+rVV10": 0.54, "rev-vdW-DF2": 0.61, "optB88-vdW": 0.49, "HSE06-D3(BJ)": 0.48}, {"member": "bare Cu(111)", "note": "RuO₄ → RuO₃* + O*.", "r²SCAN+rVV10": -3.16, "rev-vdW-DF2": -2.12, "optB88-vdW": -2.27}, {"member": "bare Ru(0001)", "note": "RuO₄ → its products* (Ru–O parted). It's taken to have no barrier, which DFT didn't test."}, {"member": "bare TiN(100)", "note": "RuO₄ → RuO₃* + O*. No top was located. Somewhere on its path other bonds changed too, or an inhibitor was pushed up."}], "agreement": {"margin": 0.1, "all methods": {"on_each_member's_sign": {"agree": 2, "disagree": 0}, "on_each_pair's_order": {"agree": 1, "disagree": 0}}, "rev-vdW-DF2 against r²SCAN+rVV10": {"on_each_member's_sign": {"agree": 2, "disagree": 0}, "on_each_pair's_order": {"agree": 1, "disagree": 0}, "mean_difference": 0.555, "mean_absolute_difference_as_percent_of_the_mean_size": 30.0, "mean_absolute_difference_in_changes_between_members_as_percent_of_their_mean_size": 26.2}, "optB88-vdW against r²SCAN+rVV10": {"on_each_member's_sign": {"agree": 2, "disagree": 0}, "on_each_pair's_order": {"agree": 1, "disagree": 0}, "mean_difference": 0.42, "mean_absolute_difference_as_percent_of_the_mean_size": 25.4, "mean_absolute_difference_in_changes_between_members_as_percent_of_their_mean_size": 25.4}}}]}